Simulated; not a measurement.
{"property": "binding of a point defect to a dislocation", "host": "Nb", "host_structure": "bcc", "dislocation": "1/2⟨111⟩ 71° mixed dislocation", "burgers_vector": "1/2⟨111⟩, 2.83 Å long", "line": "⟨111⟩", "glide_plane": "{110}", "defect": "Nb vacancy", "series": ["Substitutes for Nb, and its vacancy, at the 1/2⟨111⟩ 71° mixed dislocation in Nb, by defect", "Nb vacancy at the dislocations of Nb, by dislocation", "A vacancy at the 1/2⟨111⟩ 71° mixed dislocation in bcc elements, by host"], "definition": "The defect's energy in the perfect crystal less that at its best place found at the core, each over the same cell without it, so that a positive value means attraction. The defect is defined by the atoms added and removed, and may take any shape.", "cell": "A periodic cell of 414 atoms, 8.5 Å long along the line, has two straight dislocations of opposite sign. Each lies 19 Å from the nearest other, and the cell was strained to cancel its mean normal stresses across the line, which leaves shear stresses of up to 0.2 GPa. One dislocation takes the defect.", "method": "Plane-wave PAW DFT in our DFT code, at 0 K, with no vibrations or spin–orbit coupling. Every run has a cutoff of 330 eV (the middle of its fade, and below the program's default for many elements) and Gaussian smearing of 0.25 eV. PBEsol relaxed the structures, at its own lattice. The values in r²SCAN and RPBE are single points on those, scaled to each one's own volume. Each supercell's energy follows our DFT code's search for lower electronic states, magnetic ones included. The reference is a perfect supercell of 216 atoms with the same length along the line. Forces are under 0.02 eV/Å, with the atoms over 11 Å across the line from the defect held, on a 1×1×2 k-mesh that is shifted by a quarter step. Half-shifted meshes of 2×2×7 and 3×3×7 in the two cells, run from the same moments with no new search, change PBEsol's binding by +0.06 eV, which is added to each method's value. They also decide between places within 0.08 eV.", "search": "At the core the learned potential PET-MAD made 32 relaxations, from unlike sites and from random leaps. DFT relaxed 4 structures: the lowest of those and some sites picked for their strain or bonding. The perfect crystal was searched likewise, with 1 in DFT.", "known_errors": "This kind of calculation narrowly missed its check against measurements. r²SCAN gave 9 of 13 bindings within a factor of 1.5 (median error 18%), while H in Al, N in Fe, O in Ta and Ag in Al were 36 to 70% too weak. Differences between like cases had 13 of 16 signs right, but a median error of 53%, where 50% was allowed. That covers only the hosts Al, Fe, Ni, Cu, Ag, Ta and W. In a test with embedded-atom potentials, this cell bound a vacancy 14% more strongly in W and 15% more strongly in Fe than a cell over twice as wide. In 5 DFT repeats, a line at least half as long again changed the binding by 0.015 eV (3%) on average. In 11 random cases, a search twice as wide and from another seed changed none by over 0.03 eV (3%). On nine bindings in Al, Cu, Mo and W, eight of them in smaller cells, r²SCAN in VASP differed by 0.012 eV (2%) on average, and by at most 0.035 eV (9%). On 27 in Al, Nb and Ta it differed by 0.029 eV (4%) on average, and most for Fe, whose moments differed too: by 0.12 eV (14%) in Ta, and by 0.23 eV in Nb, where our DFT code found no binding. In 58 tests of r²SCAN, PBEsol and RPBE on small cells, these settings gave forces within 0.5% of those at 600 eV with the default cores.", "binding_energy_eV": {"PBEsol": 1.72, "r²SCAN": 1.72, "RPBE": 1.6}, "agreement": "All find attraction. They span 0.12 eV, or 7% of their mean size.", "by_place": {"about": "PBEsol's binding at each unlike place that it relaxed, on the relaxations' mesh, plus the finer meshes' change of the best place's binding. So the other rows can be 0.1 eV off. A vacancy that hopped has no volume here.", "columns": ["x from the core's middle (Å)", "y", "the clean site's volume (% over the crystal's)", "nearest atoms", "binding (eV)"], "rows": [[-1.2, -0.7, null, "9 Nb at 1.76–3.05 Å from the defect's middle", 1.72], [1.2, -0.6, -4.1, "9 Nb at 1.76–3.05 Å from the defect's middle", 1.72], [14.1, 0.1, -0.1, "14 Nb at 2.71–3.33 Å from the defect's middle", 0.02, "between the dislocations"]]}, "structures_in_PBEsol": {"about": "Of the main states. Atoms are given in Å from the middle of the defect, with z along the line, and at the core y normal to {110}. The crystal's nearest neighbours are 2.83 Å apart.", "clean_core": {"atoms_unlike_the_crystal's_by_common_neighbour_analysis_in_2.83_ang_of_line": {"other": 4}}, "at_the_core": {"ang_from_the_core's_middle": 1.3, "side": "the extra half-plane's (compressed)", "nearest_atoms": "9 Nb at 1.76–3.05 Å from the defect's middle", "moment_added_to_the_cell_muB": 0.0, "atoms": ["Nb 1.66 0.18 0.58", "Nb -2.00 0.26 -0.62", "Nb -0.08 -0.03 2.73", "Nb 1.10 -2.32 -0.97", "Nb -0.04 -0.07 -2.75", "Nb -1.32 -2.22 1.00", "Nb -0.27 2.45 1.30", "Nb -0.21 2.41 -1.47", "Nb 2.31 0.09 -1.99", "Nb -2.47 0.27 2.06", "Nb 1.18 -2.41 1.87", "Nb -1.40 -2.36 -1.84", "Nb 2.73 2.56 -0.33", "Nb -3.17 2.65 0.28", "Nb 3.62 -2.16 -0.11"]}, "in_the_perfect_crystal": {"nearest_atoms": "14 Nb at 2.71–3.32 Å from the defect's middle", "ang_off_its_site": 0.0, "host_atoms_that_moved_over_0.3_bonds": 0, "moment_added_to_the_cell_muB": 0.0, "atoms": ["Nb -1.28 -2.21 0.91", "Nb -1.28 2.22 0.91", "Nb 1.28 2.21 -0.91", "Nb 2.56 0.00 0.91", "Nb 1.28 -2.22 -0.91", "Nb -2.56 0.00 -0.91", "Nb 0.00 0.00 -2.72", "Nb 0.00 0.00 2.73", "Nb -1.35 -2.34 -1.92", "Nb 1.35 2.34 1.92", "Nb 1.35 -2.34 1.92", "Nb -1.35 2.34 -1.92", "Nb 2.70 0.00 -1.92", "Nb -2.70 0.00 1.93"]}}, "run_times": ["PBEsol relaxation of the host alone in the dipole's cell, with a search for lower electronic states, in our DFT code (414 atoms): 89 s on one H100.", "a search of a defect's sites and shapes, with the learned potential PET-MAD, 2 runs (216 to 414 atoms): 62 to 247 s each on 16 vCPUs (AMD EPYC).", "PBEsol relaxation of the defect in the dipole's cell, with a search for lower electronic states, in our DFT code, 4 runs (413 atoms): 82 to 93 s each on one H100.", "PBEsol single point of the host alone in the dipole's cell, on a finer mesh, in our DFT code (414 atoms): 35 s on one H100.", "PBEsol single point of the defect in the dipole's cell, on a finer mesh, in our DFT code, 2 runs (413 atoms): 30 s each on one H100.", "r²SCAN single point of the defect in the dipole's cell, with a search for lower electronic states, in our DFT code (413 atoms): 126 s on one H100.", "r²SCAN single point of the host alone in the dipole's cell, with a search for lower electronic states, in our DFT code (414 atoms): 125 s on one H100.", "RPBE single point of the defect in the dipole's cell, with a search for lower electronic states, in our DFT code (413 atoms): 79 s on one H100.", "RPBE single point of the host alone in the dipole's cell, with a search for lower electronic states, in our DFT code (414 atoms): 71 s on one H100.", "PBEsol relaxation of the host alone in the perfect supercell, with a search for lower electronic states, in our DFT code (216 atoms): 707 s on 16 vCPUs (AMD EPYC).", "PBEsol relaxation of the defect in the perfect supercell, with a search for lower electronic states, in our DFT code (215 atoms): 28 s on one H100.", "PBEsol single point of the host alone in the perfect supercell, on a finer mesh, in our DFT code (216 atoms): 22 s on one H200.", "PBEsol single point of the defect in the perfect supercell, on a finer mesh, in our DFT code (215 atoms): 20 s on one H100.", "r²SCAN single point of the defect in the perfect supercell, with a search for lower electronic states, in our DFT code (215 atoms): 42 s on one H100.", "r²SCAN single point of the host alone in the perfect supercell, with a search for lower electronic states, in our DFT code (216 atoms): 1,597 s on 16 vCPUs (AMD EPYC).", "RPBE single point of the defect in the perfect supercell, with a search for lower electronic states, in our DFT code (215 atoms): 25 s on one H100.", "RPBE single point of the host alone in the perfect supercell, with a search for lower electronic states, in our DFT code (216 atoms): 891 s on 16 vCPUs (AMD EPYC)."]}